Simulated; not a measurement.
{"solid": "ZrH", "about": "A crystal that was calculated as a possible film or rival in conductors' atomic layer deposition. It may be unstable, or no solid at these temperatures. It was relaxed from a database's structure, with no shaking. No other forms were searched, so this needn't be the lowest or the usual one.", "method": "Plane-wave PAW DFT, with no Hubbard U or spin–orbit coupling. rev-vdW-DF2 made the structures, and the other functionals are single points on those. Each energy had a search for lower electronic states, and is extrapolated to no smearing. optB88-vdW is close kin to rev-vdW-DF2, so their agreement shows little, and RPBE has no dispersion, which leaves layered and molecular crystals strained or unbound. Every functional's thermal terms come from rev-vdW-DF2's harmonic phonons (by phonopy), at a fixed volume, with no electronic, magnetic or configurational entropy. Melting, sublimation and other changes of phase are ignored.", "lab_check": "This sort of solid hasn't been checked against measurements here.", "formation_in_eV_an_atom": {"from": "solid Zr and H₂ as an ideal gas at 1 bar", "static_energy": {"rev-vdW-DF2": -0.447, "r²SCAN+rVV10": -0.511, "optB88-vdW": -0.451, "RPBE": -0.367}, "agreement_on_that": "The methods agree on the sign, and range over 0.14 eV an atom, or 32% of their mean.", "enthalpy_at_298_K": {"rev-vdW-DF2": -0.42, "r²SCAN+rVV10": -0.484, "optB88-vdW": -0.424, "RPBE": -0.34}, "free_energy_at_200_°C": {"rev-vdW-DF2": -0.252, "r²SCAN+rVV10": -0.316, "optB88-vdW": -0.256, "RPBE": -0.172}, "free_energy_at_300_°C": {"rev-vdW-DF2": -0.215, "r²SCAN+rVV10": -0.279, "optB88-vdW": -0.219, "RPBE": -0.135}, "free_energy_at_400_°C": {"rev-vdW-DF2": -0.177, "r²SCAN+rVV10": -0.241, "optB88-vdW": -0.181, "RPBE": -0.097}}, "in_rev-vdW-DF2": {"space_group": "P4_2/mmc (131)", "volume_in_Å³_an_atom": 12.95, "shortest_distances_in_Å": {"H–H": 2.5, "H–Zr": 2.038, "Zr–Zr": 3.219}, "structure": {"cell": {"a_Å": 3.219, "b_Å": 3.219, "c_Å": 4.999, "alpha": 90.0, "beta": 90.0, "gamma": 90.0}, "fractional_positions": "Zr 0.0000 0.5000 0.5000; Zr 0.5000 0.0000 0.0000; H 0.5000 0.5000 0.2500; H 0.5000 0.5000 0.7500"}, "phonons": {"atoms_in_the_supercell": 32, "highest_in_cm⁻¹_with_no_LO–TO_splitting": 1330, "zero_point_energy_in_eV_an_atom": 0.128, "entropy_at_298_K_in_J/K_a_mole_of_formula_units": 37.2}}, "run_times": ["rev-vdW-DF2 relaxation of a crystal (4 atoms): 5 s on 16 vCPUs (AMD EPYC).", "rev-vdW-DF2 single point, with a search for lower electronic states (4 atoms): 13 s on 16 vCPUs (Intel Xeon).", "r²SCAN+rVV10 single point, with a search for lower electronic states (4 atoms): 10 s on 16 vCPUs (AMD EPYC).", "optB88-vdW single point, with a search for lower electronic states (4 atoms): 10 s on 16 vCPUs (Intel Xeon).", "RPBE single point, with a search for lower electronic states (4 atoms): 7 s on 16 vCPUs (Intel Xeon).", "rev-vdW-DF2 forces for phonopy's finite displacements, in the DFT code (32 atoms): 22 s on 16 vCPUs (AMD EPYC)."]}